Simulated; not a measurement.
{"formula": "HfCoC", "space_group": "P-62m", "property": "magnetic ground state among collinear orders", "method": {"name": "r²SCAN", "program": "dft", "known_error": "On metals of V to Ni other than oxides and halides in our tests, it told rightly whether a magnet has a net moment or is an antiferromagnet in 82 of 96, made strong magnets' net moments 14% too large on average, and gave moments to 13 of 22 that have no magnetic order. Its competing phases and elements may have used any of our builds. Put on one zero, their energies agreed within 0.13 meV per atom in nine of ten, but about one magnetic run in fifty ended in another state."}, "notes": ["The moments are spins alone, and a site's is that within a sphere whose radius is about 0.4 of its atom's shortest bond.", "A label such as C2 counts that element's sites, in the structure's order.", "The values with spin–orbit coupling rest on a further run, with no atom moved and the spins started along c. All the others leave it out.", "Plain r²SCAN's moments in the antiferromagnetic metals that we tested were about right where the measured ones are large, but 1 to 2 μB too high where those are about 2 μB or less. Plain r²SCAN also gives moments, small or large, to many metals that have no magnetic order."], "caution": "Some of these results are doubtful; see the notes after them.", "values": {"magnetic_order": "antiferromagnetic", "kind_of_order_is_decided_in_this_method": true, "net_moment_μB_per_formula_unit": 0.0, "site_moments_μB": {"Co": [1.17, -1.17], "C2": [0.05, -0.05]}, "with_spin_orbit": {"sizes_of_spin_moments_μB": {"Co": 1.16}}, "without_it_on_the_same_k_points": {"sizes_of_spin_moments_μB": {"Co": 1.17}}, "list_of_orders": [{"order": "the ground state's order (spins opposed in all of the Co–Co pairs at 3.22 Å, none at 4.02 Å and all at 4.07 Å)", "energy_meV_per_magnetic_atom": -26}, {"order": "spins opposed in all of the Co–Co pairs at 3.22 Å, 2/3 at 4.02 Å and all at 4.07 Å", "energy_meV_per_magnetic_atom": -16.6}, {"order": "spins opposed in none of the Co–Co pairs at 3.22 Å, 2/3 at 4.02 Å and none at 4.07 Å", "energy_meV_per_magnetic_atom": -12.0}, {"order": "parallel spins", "energy_meV_per_magnetic_atom": 0}]}, "structure": {"cell": {"a": 5.973, "c": 3.23}, "sites": [["Hf", "3f", 0.4073, 0, 0], ["Co", "3g", 0.7603, 0, 0.5], ["C", "1a", 0, 0, 0], ["C", "2d", "1/3", "2/3", 0.5]], "relaxed_in": "r²SCAN", "starting_structure": "a guess, made by putting other elements into a known structure and scaling its cell"}, "ground_state": {"method": "r²SCAN", "program": "dft", "energy_above_hull_meV_per_atom": 370}, "notes_on_the_results": {"notes": ["By their coarse meshes of k-points, the list's energies can be several meV off.", "Spins are parallel out to 2.48 Å, and opposed in all of the Co–Co pairs at 3.23 Å and in none at 4.02 Å. The spins form alternating (001) layers, 3.2 Å apart.", "This is the lowest state found from 11 collinear starts. The list's distances and energies, per Co, are from rougher runs with fewer k-points, on the structure relaxed from parallel spins. With the two compared states relaxed and with the full k-points, this state lies 28 meV per Co below parallel spins. The list leaves out the state without moments, which lies at +242."]}}